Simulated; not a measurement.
{"formula": "Ca3Cr2H12", "space_group": "P-3m1", "property": "magnetic ground state among collinear orders", "method": {"name": "r²SCAN", "program": "dft", "known_error": "On insulators without a U in our tests, it told rightly whether a magnet has a net moment or is an antiferromagnet in 124 of 135, missed measured ordered moments by 0.4 μB on average, and gave an order to 9 of 22 that really have none. Its competing phases and elements may have used any of our builds. Put on one zero, their energies agreed within 0.13 meV per atom in nine of ten, but about one magnetic run in fifty ended in another state."}, "notes": ["The moments are spins alone, and a site's is that within a sphere whose radius is about 0.4 of its atom's shortest bond."], "caution": "Some of these results are doubtful; see the notes after them.", "values": {"magnetic_order": "antiferromagnetic", "kind_of_order_is_decided_in_this_method": true, "net_moment_μB_per_formula_unit": 0.0, "site_moments_μB": {"Cr": [2.0, -2.0]}, "list_of_orders": [{"order": "the ground state's order (spins opposed in 2/3 of the Cr–Cr pairs at 4.93 Å, 1/3 at 5.02 Å and 2/3 at 5.08 Å)", "energy_meV_per_magnetic_atom": -6.9}, {"order": "spins opposed in 2/3 of the Cr–Cr pairs at 4.93 Å, 1/3 at 5.02 Å and 1/3 at 5.08 Å", "energy_meV_per_magnetic_atom": -5.4}, {"order": "spins opposed in 2/3 of the Cr–Cr pairs at 4.93 Å, 2/3 at 5.02 Å and 2/3 at 5.08 Å", "energy_meV_per_magnetic_atom": -5.1}, {"order": "spins opposed in none of the Cr–Cr pairs at 4.93 Å, none at 5.02 Å and all at 5.08 Å", "energy_meV_per_magnetic_atom": -4.0}, {"order": "parallel spins", "energy_meV_per_magnetic_atom": 0}]}, "structure": {"cell": {"a": 4.93, "c": 8.344}, "sites": [["Ca", "1a", 0, 0, 0], ["Ca", "2d", "1/3", "2/3", 0.3666], ["Cr", "2d", "1/3", "2/3", 0.7523], ["H", "6i", 0.1787, 0.8213, 0.6236], ["H", "6i", 0.5015, 0.4985, 0.8605]], "relaxed_in": "r²SCAN", "starting_structure": "a guess, made by putting other elements into a known structure and scaling its cell"}, "ground_state": {"method": "r²SCAN", "program": "dft", "energy_above_hull_meV_per_atom": 35}, "notes_on_the_results": {"notes": ["By their coarse meshes of k-points, the list's energies can be several meV off.", "Spins are opposed in 2/3 of the Cr–Cr pairs at 4.93 Å and in 1/3 at 5.02 Å.", "This is the lowest state found from nine collinear starts. The list's distances and energies, per Cr, are from rougher runs with fewer k-points, on the structure relaxed from parallel spins. With the full k-points, and relaxed only where that promised a gain, this state lies 6.9 meV per Cr below parallel spins. Relaxing this order promised next to no gain, so its structure is the one to which the parallel start relaxed. The list leaves out further states, from −3.7 up.", "Without a U, the gap in r²SCAN of a compound with moments on an open d shell can be several times too narrow."]}}